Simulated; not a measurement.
{"material": "amorphous Si₅₄Al₂₅Y₁₁Mg₁₀ oxynitride with 6% N", "family": "silicate, aluminate and oxynitride glasses", "design": {"Al": 25, "Mg": 10, "Sr": 0, "La": 0, "Y": 11, "Sc": 0, "Ta": 0, "Ti": 0, "nitrogen": 6}, "nominal_atomic_percent": {"Si": 20.23, "Al": 9.36, "Y": 4.12, "Mg": 3.75, "O": 58.79, "N": 3.75}, "method": "One small cell of this glass, which a learned potential quenched from the melt. r²SCAN in the DFT code relaxed the atoms without spin, in a cell whose volume the potential had set, and HSE06 was run on the result. A gap lies between a cell's highest filled and lowest empty levels at Γ, so tail and defect states count. The formation energy is from the elements' crystals and O₂ and N₂ molecules, with no correction. The quench is many orders of magnitude faster than any real melt's, and the glass has no hydrogen or pores, so a deposited film may be denser or lighter. This composition may crystallise, unmix or lose nitrogen when it is really melted.", "check_against_measurements": "None of these values has been checked against measurements.", "atoms_in_the_cell": {"Al": 8, "Mg": 3, "N": 3, "O": 47, "Si": 16, "Y": 3}, "shows_crystalline_order": false, "formation_energy_ev_per_atom": -2.937, "r2scan_gap_ev": 3.897, "hse06_gap_ev": 4.897, "relaxation": {"converged": true, "steps": 11, "energy_change_ev": -0.127, "largest_force_left_ev_per_angstrom": 0.07}, "structure_from_the_learned_potential": {"cubic_cell_side_angstrom": 10.184, "positions_angstrom": {"Al": [[8.478, 1.217, 7.37], [2.223, 1.316, 3.127], [6.6, 2.836, 8.341], [6.882, 1.979, 1.252], [1.669, 6.556, 9.188], [3.392, 0.358, 6.07], [1.413, 2.262, 7.706], [0.914, 3.816, 0.431]], "Mg": [[8.132, 9.818, 2.388], [8.846, 3.927, 6.426], [3.243, 1.577, 10.073]], "N": [[2.542, 3.399, 6.684], [4.103, 9.128, 7.071], [3.222, 6.584, 2.856]], "O": [[2.757, 9.843, 9.512], [3.346, 2.64, 2.883], [0.087, 9.667, 0.306], [0.299, 4.851, 5.712], [7.207, 3.155, 10.143], [4.859, 2.917, 8.174], [8.055, 8.903, 9.14], [9.637, 4.345, 9.91], [8.502, 1.638, 2.062], [4.64, 4.697, 1.694], [1.848, 0.682, 6.932], [8.434, 8.022, 1.276], [4.167, 7.989, 4.774], [7.489, 5.882, 0.094], [3.201, 7.399, 9.036], [0.5, 3.185, 2.031], [8.015, 5.813, 2.718], [1.86, 5.465, 0.503], [5.335, 9.157, 9.375], [0.457, 1.224, 3.623], [6.557, 8.636, 5.875], [8.85, 8.55, 4.25], [5.487, 5.726, 4.018], [1.422, 7.84, 4.747], [5.394, 6.545, 6.589], [4.855, 2.155, 0.716], [7.372, 2.397, 6.688], [1.544, 5.574, 7.829], [4.562, 1.663, 5.899], [2.683, 0.256, 4.449], [5.872, 7.058, 1.805], [7.598, 5.299, 5.538], [7.636, 4.359, 8.129], [0.085, 7.342, 9.361], [0.572, 6.209, 2.646], [2.816, 5.761, 5.441], [5.273, 4.014, 5.829], [8.796, 3.047, 4.238], [7.138, 0.985, 8.606], [7.142, 0.256, 4.073], [6.08, 2.773, 2.665], [8.746, 10.084, 6.262], [9.852, 2.268, 7.462], [2.225, 0.544, 1.536], [1.901, 8.034, 1.146], [1.722, 2.646, 9.482], [6.878, 0.21, 0.891]], "Si": [[1.784, 4.919, 6.401], [6.007, 5.465, 5.523], [7.449, 6.646, 1.516], [5.046, 8.08, 6.136], [6.781, 9.848, 9.547], [4.599, 3.115, 2.009], [1.873, 6.521, 1.827], [3.857, 8.811, 8.712], [1.698, 9.525, 0.61], [4.2, 3.074, 6.687], [7.752, 9.378, 5.131], [9.622, 2.404, 2.994], [2.831, 7.075, 4.475], [9.3, 8.387, 10.051], [8.091, 4.512, 9.677], [4.823, 6.052, 2.588]], "Y": [[9.413, 6.218, 4.248], [0.667, 9.804, 5.217], [6.63, 2.318, 4.684]]}}, "structure_relaxed_by_dft": {"cubic_cell_side_angstrom": 10.184, "positions_angstrom": {"Al": [[8.471, 1.222, 7.39], [2.27, 1.276, 3.114], [6.558, 2.839, 8.344], [6.902, 1.959, 1.243], [1.686, 6.538, 9.201], [3.376, 0.37, 6.063], [1.391, 2.249, 7.692], [0.913, 3.815, 0.36]], "Mg": [[8.147, 9.842, 2.414], [8.871, 4.018, 6.649], [3.268, 1.581, 10.012]], "N": [[2.506, 3.391, 6.69], [4.083, 9.137, 7.052], [3.178, 6.504, 2.885]], "O": [[2.78, 9.831, 9.477], [3.359, 2.622, 2.904], [0.123, 9.628, 0.351], [0.265, 4.872, 5.75], [7.175, 3.151, 10.141], [4.809, 2.836, 8.192], [8.086, 8.903, 9.169], [9.6, 4.325, 9.881], [8.563, 1.628, 1.959], [4.669, 4.656, 1.716], [1.816, 0.678, 6.918], [8.409, 8.016, 1.315], [4.137, 7.979, 4.751], [7.475, 5.883, 0.137], [3.219, 7.365, 8.984], [0.574, 3.191, 1.96], [7.954, 5.794, 2.762], [1.862, 5.452, 0.504], [5.359, 9.107, 9.354], [0.485, 1.192, 3.543], [6.503, 8.77, 5.775], [8.806, 8.6, 4.23], [5.459, 5.698, 4.044], [1.388, 7.821, 4.728], [5.468, 6.624, 6.569], [4.843, 2.13, 0.714], [7.384, 2.414, 6.724], [1.464, 5.521, 7.88], [4.519, 1.672, 5.885], [2.671, 0.215, 4.45], [5.838, 7.045, 1.838], [7.549, 5.13, 5.504], [7.565, 4.4, 8.162], [0.081, 7.307, 9.412], [0.499, 6.294, 2.575], [2.785, 5.804, 5.523], [5.23, 4.048, 5.917], [8.913, 3.121, 4.085], [7.13, 0.966, 8.622], [7.286, 0.471, 4.12], [6.095, 2.72, 2.656], [8.775, 10.075, 6.306], [9.83, 2.294, 7.509], [2.281, 0.524, 1.514], [1.976, 7.998, 1.105], [1.724, 2.627, 9.45], [6.849, 0.186, 0.906]], "Si": [[1.757, 4.914, 6.434], [5.972, 5.461, 5.558], [7.414, 6.639, 1.562], [5.039, 8.125, 6.09], [6.788, 9.828, 9.561], [4.615, 3.062, 2.018], [1.855, 6.501, 1.822], [3.87, 8.783, 8.688], [1.753, 9.5, 0.601], [4.164, 3.047, 6.694], [7.763, 9.493, 5.125], [9.697, 2.389, 2.88], [2.805, 7.058, 4.492], [9.312, 8.36, 10.104], [8.05, 4.514, 9.698], [4.796, 6.017, 2.607]], "Y": [[9.416, 6.191, 4.236], [0.659, 9.792, 5.181], [6.854, 2.631, 4.654]]}}, "run_times": ["a learned potential's quench at 7 K/ps in LAMMPS, 4 melts to a run, 4 runs (398 to 403 atoms): 3,466 to 3,539 s each on 4 vCPUs (AMD EPYC).", "a learned potential's quench of 6 small cells in LAMMPS (80 atoms): 194 s on 4 vCPUs (AMD EPYC).", "r²SCAN relaxation, 6 runs (80 to 83 atoms): 27 to 62 s each on 16 vCPUs (Intel Xeon).", "r²SCAN single point, 6 runs (80 to 83 atoms): 7 to 19 s each on 16 vCPUs (Intel Xeon).", "HSE06 single point, 6 runs (80 to 83 atoms): 14 to 27 s each on 16 vCPUs (Intel Xeon)."]}